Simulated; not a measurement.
{"property": "how strain changes a point defect's energies", "host": "zircon-type HfSiO4", "formula": "HfSiO4", "defect": "Ni on a site of Hf", "symbol": "Ni_Hf", "method": "Plane-wave PAW DFT in our DFT code, in a supercell of 180 sites with one k-point away from Γ, Gaussian smearing of 0.01 eV and no symmetry, at 0 K and without vibrations, dispersion or spin–orbit coupling. Each charge starts from its own lowest site, structure and spin, which a search of many sites, rebonded shapes and random moves had found in r²SCAN and HSE06, without strain. HSE06 relaxed the atoms to 0.005 eV/Å without strain, and to 0.01 at each strain of the series. DD-r²SCAN and r²SCAN each moved the atoms again, without strain. Each method has its own lattice and elastic constants, and its cutoff's middle is 510 eV in HSE06, 570 eV in DD-r²SCAN and 570 eV in r²SCAN. DD-r²SCAN is a dielectric-dependent global hybrid on r²SCAN, whose 26.9% of exact exchange is the inverse of r²SCAN's optical permittivity. Each relaxed cell was searched for lower electronic states, with an open shell's net spin held. A strained one starts from the unstrained structure and magnetic order, so another form may come lower under strain. Dipoles come from the stress less the perfect supercell's, averaged over the defect's own symmetry. Charged formation energies have Kumagai and Oba's correction, with r²SCAN's static permittivity and its slope in the strain. Their dipoles take the band edge's own slope, in place of the program's estimated offset.", "known_error": "Against measurements, and as a share of their mean size, HSE06 missed the volumes of 12 dopants in Si, Ge, GaAs and diamond by 20% on average, the pressure shifts of 16 levels in Si, Ge, GaAs and InP by 19%, and the traceless dipoles of 6 defects in Si and diamond by 26%, with every clear sign right. Most of those levels' shifts are largely the band's own. No other host was checked, and so no oxide or nitride.", "definitions": "Strain and stress are positive in tension. The conventional cell's a lies along x and its b in the plane of x and y, and tensors are listed as xx, yy, zz, yz, xz and xy. The elastic dipole is minus the formation energy's slope in the strain, with the atoms' chemical potentials fixed. The relaxation volume is that energy's slope in the pressure, where 1 Å³ is 6.24 meV/GPa. It's the crystal's change of volume at a fixed number of sites. An atom's listed neighbours are only its nearest, and may leave out bonds that are over about a tenth longer. A charged defect's values depend on where its electrons go, and have the Fermi level tied to the valence band's top unless they name the conduction band. Where a strain splits either edge, dipoles and slopes take its mean, while the series takes the highest valence state and the lowest conduction one. Under biaxial strain the crystal is a film on the named plane with a free face, and under uniaxial stress a bar along the named direction with free sides, both by linear elasticity. Slopes are for the printed orientation under each equivalent plane or direction. The series takes at each sign the one that lowers the energy most, as if the defect could turn. Each charge is oriented and turned by itself, so the difference of two charges' printed slopes needn't be a level's. The values hold only for the printed form and its copies under the host's symmetry. Any form on an unlike site or along an unlike bond wasn't strained, though it can lie close in energy and have slopes of the other sign.", "notes": ["By the search it can also take the charge -3 and +1, at which it wasn't strained.", "All the methods share a supercell and k-point that needn't have the host's symmetry. Where an unpaired electron has nearly equal orbitals to choose from, that can pick one or turn the dipole."], "host_crystal": {"space_group": "I4_1/amd", "a_b_c_Å": {"HSE06": [6.591, 6.591, 5.958], "DD-r²SCAN": [6.552, 6.552, 5.937], "r²SCAN": [6.581, 6.581, 5.971]}, "volume_per_atom_Å3": {"HSE06": 10.78, "DD-r²SCAN": 10.62, "r²SCAN": 10.78}, "bulk_modulus_GPa": {"HSE06": 231, "DD-r²SCAN": 248, "r²SCAN": 235}, "elastic_constants_in_HSE06_GPa": {"C11": 438, "C12": 66, "C13": 155, "C33": 507, "C44": 116, "C66": 53}, "band_gap_eV": {"HSE06": 7.24, "DD-r²SCAN": 8.67, "r²SCAN": 5.99}, "gap_under_pressure_meV_per_GPa": {"HSE06": 24.6, "DD-r²SCAN": 24.3, "r²SCAN": 24.8}, "dipole_to_add_per_unit_charge_for_the_conduction_band_in_HSE06_eV": [5.8, 5.8, 5.3, 0.0, 0.0, 0.0]}, "states": [{"charge": 0, "net_spin_μB": 2, "structure_in_HSE06": {"point_group_within_0.04_Å": "1", "in_words": "One Ni has 6 O at 2.01 to 2.21 Å, and lies 0.41 Å from a site of Hf, which in the perfect crystal has 8 neighbours at a mean 2.19 Å. One O lies between the sites, with 1 O at 1.45 Å and 1 Si at 1.74 Å. A site of O, which in the perfect crystal has 3 neighbours at a mean 2.00 Å, is empty, with 1 Si at 1.57 Å, 1 Hf at 2.39 Å and 1 Ni at 2.40 Å from its middle. The host's other largest moves are O by 0.59 Å, O by 0.51 Å and O by 0.31 Å. The largest moments, in μB, are 1.76 on Ni.", "nearest_atoms_Å": ["O 0.28 0.34 -0.69", "Ni -0.15 -1.30 0.73", "O 0.95 -0.55 -1.61", "Si -0.04 1.94 -1.27", "O -0.11 2.88 0.01", "O -0.13 -2.38 2.42", "O -0.11 -3.20 -0.01", "O -2.20 -1.14 0.75", "O 1.97 -1.17 0.71", "O -0.12 0.14 2.30", "Hf -0.12 2.19 2.01", "O -1.52 -1.20 -1.76"]}, "Bader_charges_and_volumes_in_HSE06": "Ni +1.42 e and 8.8 Å³; O -0.83 e and 11.4 Å³; the perfect host's Hf +2.85 e and 9.4 Å³; the perfect host's O -1.54 e and 13.1 Å³; the perfect host's Si +3.30 e and 2.8 Å³", "elastic_dipole_eV": {"HSE06": [4.0, -2.2, 12.1, -1.0, 1.0, 2.4], "DD-r²SCAN": [2.9, -4.3, 11.1, -1.4, 0.9, 2.5], "r²SCAN": [2.6, -4.1, 10.6, -1.1, 1.0, 2.4]}, "relaxation_volume_Å3": {"HSE06": 2.3, "DD-r²SCAN": 1.3, "r²SCAN": 1.3}, "slopes_of_the_formation_energy": {"meV_per_%_of_biaxial_strain": {"(0 0 1)": {"HSE06": 56, "DD-r²SCAN": 83, "r²SCAN": 81}}, "meV_per_%_of_strain_under_uniaxial_stress": {"[1 0 0]": {"HSE06": -6, "DD-r²SCAN": 1, "r²SCAN": 3}, "[0 1 0]": {"HSE06": 59, "DD-r²SCAN": 77, "r²SCAN": 74}}}}, {"charge": -1, "net_spin_μB": 3, "structure_in_HSE06": {"point_group_within_0.04_Å": "m", "in_words": "One Ni has 6 O at 1.98 to 2.14 Å and 1 O at 2.32 Å, and lies 0.22 Å from a site of Hf, which in the perfect crystal has 8 neighbours at a mean 2.19 Å. The largest moments, in μB, are 2.17 on Ni, 0.15 on O, 0.15 on O and 0.10 on O.", "nearest_atoms_Å": ["Ni 0.00 0.00 0.00", "O 0.00 -1.97 -0.22", "O 2.03 0.11 0.55", "O -2.03 0.11 0.55", "O 0.00 2.13 -0.18", "O 1.21 0.08 -1.75", "O -1.21 0.08 -1.75", "O 0.00 -1.06 2.06"]}, "Bader_charges_and_volumes_in_HSE06": "Ni +1.75 e and 7.9 Å³", "elastic_dipole_eV": {"HSE06": [-6.8, -3.6, -1.1, 2.3, 0.0, 0.0], "DD-r²SCAN": [-8.8, -4.9, -1.3, 2.0, 0.0, 0.0], "r²SCAN": [-6.4, -2.9, -0.6, 2.3, 0.0, 0.0]}, "relaxation_volume_Å3": {"HSE06": -3.0, "DD-r²SCAN": -3.6, "r²SCAN": -2.5}, "relaxation_volume_with_the_Fermi_level_at_the_conduction_band_Å3": {"HSE06": -6.9, "DD-r²SCAN": -7.5, "r²SCAN": -6.5}, "slopes_of_the_formation_energy": {"meV_per_%_of_biaxial_strain": {"(0 0 1)": {"HSE06": 97, "DD-r²SCAN": 130, "r²SCAN": 89}}, "meV_per_%_of_strain_under_uniaxial_stress": {"[1 0 0]": {"HSE06": 63, "DD-r²SCAN": 82, "r²SCAN": 61}, "[0 1 0]": {"HSE06": 29, "DD-r²SCAN": 41, "r²SCAN": 24}}}}, {"charge": -2, "net_spin_μB": 2, "structure_in_HSE06": {"point_group_within_0.04_Å": "mm2", "in_words": "One Ni has 6 O at 2.07 to 2.21 Å, and lies 0.33 Å from a site of Hf, which in the perfect crystal has 8 neighbours at a mean 2.19 Å. The largest moments, in μB, are 1.79 on Ni.", "nearest_atoms_Å": ["Ni 0.00 0.00 0.00", "O 0.00 2.07 -0.06", "O 0.00 -2.07 -0.06", "O -1.25 0.00 -1.71", "O 1.26 0.00 -1.71", "O -2.09 0.00 0.70", "O 2.10 0.00 0.70"]}, "Bader_charges_and_volumes_in_HSE06": "Ni +1.45 e and 8.9 Å³", "elastic_dipole_eV": {"HSE06": [2.3, 1.9, 11.0, 0.0, 0.0, 0.0], "DD-r²SCAN": [1.3, 1.5, 10.6, 0.0, 0.0, 0.0], "r²SCAN": [1.3, 1.4, 10.3, 0.0, 0.0, 0.0]}, "relaxation_volume_Å3": {"HSE06": 2.8, "DD-r²SCAN": 2.3, "r²SCAN": 2.3}, "relaxation_volume_with_the_Fermi_level_at_the_conduction_band_Å3": {"HSE06": -5.1, "DD-r²SCAN": -5.5, "r²SCAN": -5.6}, "slopes_of_the_formation_energy": {"meV_per_%_of_biaxial_strain": {"(0 0 1)": {"HSE06": 25, "DD-r²SCAN": 36, "r²SCAN": 37}}, "meV_per_%_of_strain_under_uniaxial_stress": {"[1 0 0]": {"HSE06": 10, "DD-r²SCAN": 18, "r²SCAN": 18}, "[0 1 0]": {"HSE06": 14, "DD-r²SCAN": 16, "r²SCAN": 17}}}}], "levels": [{"transition": "(0/-1)", "notes": ["In r²SCAN it lies outside the gap."], "above_the_valence_band_eV": {"HSE06": 1.05, "DD-r²SCAN": 1.72, "r²SCAN": -0.44}, "growth_of_its_distance_from_the_valence_band_meV_per_GPa": {"HSE06": -33, "DD-r²SCAN": -31, "r²SCAN": -24}, "growth_of_its_distance_from_the_conduction_band_meV_per_GPa": {"HSE06": 57, "DD-r²SCAN": 55, "r²SCAN": 48}}, {"transition": "(-1/-2)", "above_the_valence_band_eV": {"HSE06": 1.65, "DD-r²SCAN": 2.19, "r²SCAN": 1.31}, "growth_of_its_distance_from_the_valence_band_meV_per_GPa": {"HSE06": 36, "DD-r²SCAN": 37, "r²SCAN": 30}, "growth_of_its_distance_from_the_conduction_band_meV_per_GPa": {"HSE06": -11, "DD-r²SCAN": -12, "r²SCAN": -5}}], "agreement_of_the_methods": "Each of the defect's volumes and slopes has 3 methods. Of the 17 that aren't close to zero, they agree on every sign, and their range is a median 28% of the largest size. They agree on the order of the charges' volumes. With r²SCAN in VASP at 600 eV, on the same lattice, elastic constants and k-points, the relaxation volume of the charge 0 is 1.4 Å³ against 1.3, which differs by 1% of the host's volume per atom. Its dipole's components change by up to 0.5 eV and its principal values by 0.5, of at most 10.8.", "series_in_HSE06": {"hydrostatic_pressure": {"volume_change_%": [-1.5, 0.0, 1.5], "pressure_GPa": [3.61, 0.0, -3.33], "band_gap_eV": [7.323, 7.238, 7.152], "charge_0": {"change_in_formation_energy_meV": [31, 0, -70], "mean_distance_from_Ni_to_its_6_nearest_O_Å": [2.081, 2.096, 2.11]}, "charge_-1": {"change_in_formation_energy_meV": [-76, 0, 54], "mean_distance_from_Ni_to_its_6_nearest_O_Å": [2.08, 2.097, 2.115]}, "charge_-2": {"change_in_formation_energy_meV": [50, 0, -72], "mean_distance_from_Ni_to_its_6_nearest_O_Å": [2.116, 2.133, 2.151]}, "(0/-1)_above_the_valence_band_eV": [0.948, 1.054, 1.178], "(-1/-2)_above_the_valence_band_eV": [1.771, 1.645, 1.519]}, "biaxial_strain_on_(0 0 1)": {"strain_%": [-2.0, -1.0, 0.0, 1.0, 2.0], "stress_GPa": [-9.11, -4.33, 0.0, 3.88, 7.31], "volume_change_per_unit_strain": 1.39, "band_gap_eV": [7.374, 7.32, 7.238, 7.15, 7.062], "rise_of_the_valence_top_beyond_its_mean_slope_meV": [-2, 1, 0, 5, 11], "charge_0": {"change_in_formation_energy_meV": [-230, -86, 0, 26, -7], "mean_distance_from_Ni_to_its_6_nearest_O_Å": [2.064, 2.08, 2.096, 2.111, 2.13]}, "charge_-1": {"change_in_formation_energy_meV": [-288, -123, 0, 69, 86], "mean_distance_from_Ni_to_its_6_nearest_O_Å": [2.043, 2.068, 2.097, 2.127, 2.16]}, "charge_-2": {"change_in_formation_energy_meV": [-122, -46, 0, -3, -47], "mean_distance_from_Ni_to_its_6_nearest_O_Å": [2.092, 2.112, 2.133, 2.162, 2.193]}, "(0/-1)_above_the_valence_band_eV": [0.996, 1.017, 1.054, 1.098, 1.148], "(-1/-2)_above_the_valence_band_eV": [1.812, 1.722, 1.645, 1.573, 1.512]}, "uniaxial_stress_along_[1 0 0]_unless_another_is_named": {"strain_%": [-1.0, 0.0, 1.0], "stress_GPa": [-4.05, 0.0, 3.74], "volume_change_per_unit_strain": 0.66, "band_gap_eV": [7.277, 7.238, 7.197], "charge_0": {"direction": ["[0 1 0]", null, "[1 0 0]"], "change_in_formation_energy_meV": [-76, 0, -18], "mean_distance_from_Ni_to_its_6_nearest_O_Å": [2.088, 2.096, 2.104]}, "charge_-1": {"direction": ["[1 0 0]", null, "[0 1 0]"], "change_in_formation_energy_meV": [-75, 0, 18], "mean_distance_from_Ni_to_its_6_nearest_O_Å": [2.082, 2.097, 2.112]}, "charge_-2": {"direction": ["[0 1 0]", null, "[1 0 0]"], "change_in_formation_energy_meV": [-22, 0, -7], "mean_distance_from_Ni_to_its_6_nearest_O_Å": [2.126, 2.133, 2.155]}, "(0/-1)_above_the_valence_band_eV": [1.055, 1.054, 1.09], "(-1/-2)_above_the_valence_band_eV": [1.699, 1.645, 1.621]}}, "run_times": ["HSE06 relaxation and search for lower states of the perfect supercell, in our DFT code (180 atoms): 38 s on one H200.", "HSE06 relaxation and search for lower states, in our DFT code, 3 runs (180 atoms): 45 to 67 s each on one H100.", "HSE06 relaxations and searches for lower states under strain of the perfect supercell, in our DFT code, 4 runs (180 atoms): 69 to 143 s each on one H200.", "HSE06 relaxations and searches for lower states under strain, in our DFT code, 3 runs (180 atoms): 292 to 325 s each on one H100.", "DD-r²SCAN relaxation and search for lower states of the perfect supercell, in our DFT code (180 atoms): 55 s on one H200.", "DD-r²SCAN relaxation and search for lower states, in our DFT code, 3 runs (180 atoms): 64 to 89 s each on one H100.", "r²SCAN relaxation and search for lower states of the perfect supercell, in our DFT code (180 atoms): 201 s on 16 vCPUs (AMD EPYC).", "r²SCAN relaxation and search for lower states, in our DFT code, 3 runs (180 atoms): 363 to 430 s each on 16 vCPUs (AMD EPYC, Intel Xeon)."]}